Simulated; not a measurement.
{"series": "Adsorption of the compounds MCl5 on a free monolayer of WSe₂", "what_changes": "the central atom M", "about": "These values are gathered from the members' own records, and the series may have further members that aren't given here. A pair of members is compared in the methods that have both. The methods disagree on it if two put it in opposite orders, each by more than any stated margin, and it's otherwise too close to tell if one is within that margin. Signs are counted likewise. A percentage is null where the mean size is within the margin. Agreement between methods doesn't show that they're right.", "quantities": [{"quantity": "adsorption energy, in eV", "methods_and_checks": ["Plane-wave PAW DFT, with one adsorbate in a periodic slab's cell. A learned potential proposed the poses, r²SCAN+rVV10 relaxed the best, and the other functionals took its lowest structure, which they relaxed again on metals and left as it was elsewhere, so another form may be lower in them. Each value is for the lowest structure found in which the adsorbate stays whole, counted from the clean slab and the free adsorbate, and is negative for binding. A member that reacted in every start, or in effect in its lowest structure, is missing. Reactions weren't searched for and no barrier was calculated, so a member with no remark on a lower product may be only metastable too. Members can also differ in their cell, as each one's coverage shows, and unlike surfaces in their slab's thickness and in how fully they're ended."], "members": [{"member": "MoCl5", "note": "0.7 per nm²; no bond to the surface; its class is unchecked against measurements; its own record has a doubt", "r²SCAN+rVV10": -0.57, "rev-vdW-DF2": -0.54, "RPBE-D3": -0.74, "HSE06-D3": -0.88}, {"member": "TaCl5", "note": "0.7 per nm²; no bond to the surface; its class is unchecked against measurements", "r²SCAN+rVV10": -0.47, "rev-vdW-DF2": -0.43, "RPBE-D3": -0.58, "HSE06-D3": -0.93, "ωB97M-V": -0.6}, {"member": "WCl5", "note": "0.7 per nm²; no bond to the surface; its class is unchecked against measurements; its own record has a doubt", "r²SCAN+rVV10": -0.49, "rev-vdW-DF2": -0.45, "RPBE-D3": -0.62, "HSE06-D3": -0.87}], "agreement": {"margin": 0.05, "all methods": {"on_each_member's_sign": {"agree": 3, "disagree": 0}, "on_each_pair's_order": {"agree": 0, "disagree": 0, "too_close_to_tell": 3}}, "rev-vdW-DF2 against r²SCAN+rVV10": {"on_each_member's_sign": {"agree": 3, "disagree": 0}, "on_each_pair's_order": {"agree": 2, "disagree": 0, "too_close_to_tell": 1}, "mean_difference": 0.0367, "mean_absolute_difference_as_percent_of_the_mean_size": 7.2, "mean_absolute_difference_in_changes_between_members_as_percent_of_their_mean_size": 10.0}, "RPBE-D3 against r²SCAN+rVV10": {"on_each_member's_sign": {"agree": 3, "disagree": 0}, "on_each_pair's_order": {"agree": 2, "disagree": 0, "too_close_to_tell": 1}, "mean_difference": -0.137, "mean_absolute_difference_as_percent_of_the_mean_size": 26.8, "mean_absolute_difference_in_changes_between_members_as_percent_of_their_mean_size": 60.0}, "HSE06-D3 against r²SCAN+rVV10": {"on_each_member's_sign": {"agree": 3, "disagree": 0}, "on_each_pair's_order": {"agree": 0, "disagree": 0, "too_close_to_tell": 3}, "mean_difference": -0.383, "mean_absolute_difference_as_percent_of_the_mean_size": 75.2, "mean_absolute_difference_in_changes_between_members_as_percent_of_their_mean_size": 150.0}}}]}